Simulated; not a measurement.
{"property": "local vibrational modes of a defect", "host": "crystalline InGaZnO₄, with Ga and Zn ordered in rows", "formula": "InGaZnO4", "defect": "Al on a site of Ga paired with a vacancy of Zn", "symbol": "Al_Ga–v_Zn", "charge": "-2", "space_group_of_the_host": "P2/m", "series": ["Local modes of Al on a site of Ga paired with another defect, in crystalline InGaZnO₄, with Ga and Zn ordered in rows", "Local modes of Al_Ga–v_Zn in crystalline InGaZnO₄, with Ga and Zn ordered in rows, by charge", "Local modes of Al_Ga–v_Zn(-2) across hosts"], "method": "Every value is calculated by DFT, and not measured, in the plane-wave PAW program VASP 6.6.1, and is in the meta-GGA r²SCAN unless it's under another method's name. The cell has 84 sites, on the lattice of r²SCAN in our DFT code, with one mean-value k-point, a cutoff of 500 eV and the PAW files Al, Ga_d_GW, In_d, O_GW_new and Zn_GW. Its charge has a uniform background, and its forces no correction for that. Each run began with a rough one in PBEsol, from neutral atoms, whose mismatch in charge can set off a BRMIX warning there. The form and spin that it starts from were the lowest at this charge in HSE06, in a search of many sites, shapes and spins in our DFT code, on an earlier build, in which this charge is stable for some Fermi levels. That leaves out states whose carrier spreads into the host's bands. Such a search misses a lower form in about 4% of cases. r²SCAN relaxed that start, and moved the light atom (Al#1) by ±0.02 Å along three axes. The other force constants began as the perfect supercell's in r²SCAN, with guessed springs for new bonds. Those that a local mode needs were then calculated, by further moves along it, until at least 95% of it lay along calculated moves. That analysis is by our own code. To compare methods, the screened hybrid HSE06 and the GGAs PBEsol and RPBE were each set to relax the defect in that cell, and to move it there along the highest of those modes, up to three (only the highest of a degenerate set), allowing for a small change in their shape. All keep that one lattice. Each method's own would change its values. There is no dispersion term, spin–orbit coupling, temperature or zero-point expansion of the lattice.", "lab_check": "For modes of heavier atoms, r²SCAN passed a check against 45 measured lines in semiconductors, with none in an oxide. It found no mode for one. Its harmonic values of the rest were 2.0% off on average and 9% at worst, and its changes between defects in one host were 8% off, with the right sign in 269 of the 270 that were over 3%. HSE06 was about 2% off, and PBEsol and RPBE 3 to 4% too low. Over both H and heavier atoms, 45 isotope shifts were 4.6% off. Most of the measured lines were read in abstracts, reviews and tables, and no mode in a gap of the host's bands was among them.", "known_error": "In 95 defects in oxides, nitrides and other crystals with wide gaps, a cell of about twice this size changed local modes by 0.5% on average and 2.6% at most, but for one that relaxed otherwise. A 2×2×2 k-mesh changed those of about 120 defects by 0.2% on average and 3% at most. Harder PAW files at 950 eV changed 115 defects' modes by 0.5% on average and 7% at most. Moving every atom changed three defects' by at most 0.2%. A mode near a band's edge can count as local in one cell and not in another, and one can be missed if it's weakly localised, above all in a gap, or if it lies mostly on a displaced neighbour. Under 1,000 cm⁻¹ HSE06's values, which come from its forces, are now and then rough. ", "definitions": "A local mode here lies outside the perfect crystal's phonon bands (over 1% above their top, or in a gap and 2.5% clear of them), and has at least 30% of its kinetic energy on the light atoms and their neighbours. The defect's other atoms may have modes of their own, which are given apart, and only where they were calculated and lie over 2% above the bands. The point group is that of the atoms within about 3 Å of the defect, to 0.05 Å. Modes that it makes degenerate are given as one, at their mean, since the cell's shape and its k-points can split them, and can lower the point group too. Wavenumbers are harmonic unless they're called anharmonic, and are for each element's commonest isotope. Whether a mode shows in infrared absorption or Raman scattering isn't calculated. A light atom's force constants and own wavenumbers are with every other atom held, along its three principal axes, and aren't lines of a spectrum. Its quartiles are those of the wavenumbers among which its kinetic energy along that axis is shared once all atoms move. Inside the host's bands these are rough, since they rest mostly on the perfect crystal's force constants, and are no sharp lines. A small v is a vacancy.", "structure_in_r²SCAN": {"shape": "One Al lies on a 5-fold site of Ga, with 5 O at 1.77 to 2.09 Å. A 5-fold site of Zn is empty, 3.35 Å from the Al.", "point_group": "C1", "atoms_Å": {"Al#1": "0.000 0.000 0.000", "O#2": "0.175 -1.745 -0.229", "O#3": "1.541 0.918 -0.238", "O#4": "-1.560 0.951 -0.137", "O#5": "-0.021 0.011 1.891", "O#6": "-0.018 0.054 -2.092"}, "largest_force_left_eV/Å": 0.009}, "electrons_in_r²SCAN": {"net_spin_μB": 0, "least_gap_within_one_spin_at_the_k_point_eV": 2.81, "energies_of_other_net_spins_above_it_unrelaxed_eV": {"2 μB": 2.89}}, "top_of_the_host's_phonon_bands_in_r²SCAN": "697 cm⁻¹, from the force constants of a perfect cell of 168 sites. Those lack the long-range field of the longest longitudinal optical waves, which may lie higher, or in a gap. Without that field a gap among the optical bands can also close, and a mode in it then isn't listed.", "local_modes": [{"r²SCAN_wavenumber_cm⁻¹": 802, "degeneracy": 1, "lies": "15% above the host's phonon bands", "motion": "It mainly stretches O#2–Al#1.", "shares_of_its_kinetic_energy": {"O#2": 0.73, "Al#1": 0.18}, "moves_for_a_longest_of_1": {"Al#1": "-0.07 0.37 0.03", "O#2": "0.44 -0.90 -0.01", "O#5": "0.01 -0.01 0.08", "O#6": "0.04 0.04 -0.08"}, "changes_of_bonds_with_those_moves": {"Al#1–O#2": 1.31, "Al#1–O#3": -0.13, "Al#1–O#4": -0.29, "Al#1–O#6": 0.1}, "isotopes_in_r²SCAN": [{"change": "¹⁸O in place of ¹⁶O at O#2", "wavenumber_cm⁻¹": 770, "shift_cm⁻¹": -32.3}], "by_method_cm⁻¹": {"r²SCAN": 802, "HSE06": 799, "PBEsol": 774, "RPBE": 770}, "methods'_range_as_%_of_their_mean": 4.0}], "modes_above_the_bands_on_the_defect's_other_atoms": [{"r²SCAN_wavenumber_cm⁻¹": 721, "atom_with_the_largest_share": "O (47%), 4.0 Å from the nearest light atom, with Ga at 1.83 Å, Zn at 1.92 Å and Ga at 1.96 Å"}], "light_atoms_in_r²SCAN": [{"atom": "Al#1", "neighbours_Å": {"O#2": 1.768, "O#3": 1.81, "O#4": 1.833, "O#5": 1.891, "O#6": 2.093}, "principal_axes": [{"axis": "0.21 -0.98 -0.07", "force_constant_eV/Å²": 28.5, "own_wavenumber_cm⁻¹": 536, "quartiles_cm⁻¹": [300, 500, 690]}, {"axis": "-0.98 -0.21 0.06", "force_constant_eV/Å²": 23.5, "own_wavenumber_cm⁻¹": 487, "quartiles_cm⁻¹": [310, 420, 630]}, {"axis": "0.07 -0.05 1.00", "force_constant_eV/Å²": 12.1, "own_wavenumber_cm⁻¹": 349, "quartiles_cm⁻¹": [230, 320, 400]}]}], "bonds_by_method_Å": {"mean from Al#1 to O#2, O#3 and O#4": {"r²SCAN": 1.804, "HSE06": 1.805, "PBEsol": 1.815, "RPBE": 1.808}}, "host_crystal": {"primitive_cell_Å": ["6.6346 0.0248 0.0275", "-1.6479 2.8543 0.0000", "1.6985 0.9806 8.6074"], "supercell_matrices": {"84 sites": [[1, 2, -1], [0, -2, -1], [-1, 2, 0]]}}, "run_times": ["r²SCAN relaxation, force constants and local modes, in VASP, in the small cell (83 atoms): 7,130 s on 16 vCPUs (AMD EPYC).", "HSE06 relaxation and displacements, in VASP, in the small cell (83 atoms): 3,294 s on 32 vCPUs (Intel Xeon).", "PBEsol relaxation and displacements, in VASP, in the small cell (83 atoms): 1,053 s on 16 vCPUs (AMD EPYC).", "RPBE relaxation and displacements, in VASP, in the small cell (83 atoms): 852 s on 16 vCPUs (AMD EPYC).", "r²SCAN single point at another spin, in VASP, in the small cell (83 atoms): 399 s on 16 vCPUs (AMD EPYC)."]}